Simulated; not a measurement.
{"property": "ideal compressive strength", "host": "TiAl", "host_structure": "L1₀", "load": "compression along [0 0 1]", "series": ["Ideal strengths of L1₀ TiAl", "The ideal strength of L1₀ crystals in compression along [0 0 1]"], "definition": "The crystal is shortened along [0 0 1], which is z, with its atoms and the other five stresses relaxed. The stress and strain along z count as positive in compression. The x axis is along [1 0 0]. The ideal strength is the first peak of the true stress against the engineering strain, along a path that keeps the cell's periodicity and the symmetry that the load leaves. It is an upper bound for a crystal with no defects, and real ones usually fail far below it.", "method": "r²SCAN, PBEsol and RPBE each relaxed the crystal and followed its own path, in VASP 6.6.1 (a patched build), in a cell of 2 atoms with 4,500 k-points and Methfessel–Paxton smearing of 0.2 eV. All values are from plane waves to 600 eV and the PAW datasets Ti_sv_GW and Al. Stresses were corrected for the basis's Pulay stress. An optimiser of ours relaxed whatever the load's symmetry leaves free, until what was left should change the stress by about 1% or 0.02 GPa, though a point, even the peak, can be some 6% high where the crystal is about to give way. The highest point was then nudged, within that symmetry, and relaxed again more tightly. A fall of under 2% or 0.12 GPa isn't counted as a peak. The peak is the highest calculated point, so its strain can be off by half a step, and its stress can be about 2% low. The runs had no spin, and at the highest stress a start from parallel moments found no lower state. r²SCAN's path was tested near its highest stress, and further back if it was unstable there. The test took the phonons by finite displacements (Phonopy), at the 16 wavevectors of a supercell of 32 atoms with 128 k-points, and long waves in every direction from the elastic constants under that stress. It misses instabilities at other wavevectors, and any that has healed by that strain. Wavevectors are in the conventional cell's reciprocal vectors. There is no spin–orbit coupling, zero-point motion or temperature.", "known_errors": "Values of this sort haven't been checked against measurements. In a sample of cases, a finer k-mesh with less smearing moved most peaks by under 1%, but several metals' by up to 7%. Where a curve pauses, the mesh can also decide whether that pause counts as the first peak, and so change the value severalfold. Single points in a second code, our DFT code, on the same structures gave most peak stresses within 2%, and all over 1 GPa within 6%. A metal's first slope is less certain than its peak. ", "peak_stress_GPa": {"r2SCAN": 9.73, "PBEsol": 9.82, "RPBE": 9.26}, "agreement": "The methods span 0.56 GPa, or 6% of their mean size.", "strain_at_the_peak_percent": {"r2SCAN": 12.0, "PBEsol": 13.0, "RPBE": 12.9}, "how_the_path_ends": {"r2SCAN, PBEsol and RPBE": "The stress passes through a smooth peak."}, "earlier_instability": "In r²SCAN the path becomes unstable at about 10.8% strain and 9.24 GPa, which is 95% of its highest stress, by a soft phonon at q = (0.5, 0.5, 0.5). Beyond that the crystal would leave this path. It may fail there, or turn into a less symmetric form that carries more, which wasn't followed.", "peak_stress_over_modulus_under_this_load_r2SCAN": 0.075, "unstrained_crystal": {"space_group": "P4/mmm (123)", "conventional_cell_to_which_the_indices_refer": {"r2SCAN": {"a_ang": 3.975, "c_ang": 4.062}, "PBEsol": {"a_ang": 3.955, "c_ang": 4.04}, "RPBE": {"a_ang": 4.024, "c_ang": 4.104}}, "modulus_under_this_load_from_the_elastic_constants_r2SCAN_GPa": 130, "the_same_from_a_parabola_through_the_path's_first_three_points_r2SCAN_GPa": 131, "structure_r2SCAN": {"cell_ang": [[1.988, -1.988, 0.0], [1.988, 1.988, 0.0], [0.0, 0.0, 4.062]], "atoms_ang": ["Ti 0.000 0.000 0.000", "Al 1.988 0.000 2.031"]}}, "path_r2SCAN": {"columns": ["strain_percent", "stress_GPa", "energy_meV_per_atom", "volume_change_percent", "strain_along_x_percent", "strain_along_y_percent", "the_Ti–Ti_bond_that_stretches_most_ang"], "rows": ["0.0 | 0.0 | 0.0 | 0.0 | 0.0 | 0.0 | 2.811", "0.8 | 1.03 | 0.4 | -0.3 | 0.3 | 0.3 | 2.818", "2.0 | 2.5 | 2.5 | -0.7 | 0.7 | 0.7 | 2.829", "4.0 | 4.43 | 9.7 | -1.3 | 1.4 | 1.4 | 2.85", "6.0 | 6.0 | 20.5 | -1.8 | 2.2 | 2.2 | 2.873", "8.0 | 7.57 | 34.8 | -2.2 | 3.1 | 3.1 | 2.898", "10.0 | 8.93 | 52.6 | -2.6 | 4.0 | 4.0 | 2.924", "12.0 | 9.73 | 73.1 | -2.9 | 5.1 | 5.1 | 2.953", "14.0 | 9.36 | 94.7 | -2.8 | 6.3 | 6.3 | 2.988"]}, "tests_of_stability_r2SCAN": {"columns": ["strain_percent", "lowest_phonon", "stiffness_of_the_softest_long_wave_GPa"], "rows": ["8.0 | 3.08 THz at q = (0.5, 0.5, 0.5) | 31.5", "10.0 | 1.61 THz at q = (0.5, 0.5, 0.5) | 25.7", "12.0 | 2.01i THz at q = (0.5, 0.5, 0.5) | 13.7"]}, "path_PBEsol_strain_percent_and_stress_GPa": "0.0 0.0; 0.8 0.89; 2.0 2.1; 4.0 3.76; 6.0 5.45; 8.0 7.11; 10.0 8.6; 12.0 9.63; 13.0 9.82; 14.0 9.74; 16.0 8.6", "path_RPBE_strain_percent_and_stress_GPa": "0.0 -0.01; 0.8 0.91; 2.0 2.2; 4.0 3.91; 6.0 5.42; 8.0 6.89; 10.0 8.29; 12.0 9.14; 12.9 9.26; 14.0 9.12; 16.0 7.87", "at_the_highest_stress_r2SCAN": {"space_group": "P4/mmm (123)", "stresses_xx_yy_zz_yz_xz_xy_GPa_tension_positive": [0.0, 0.0, -9.73, 0.0, 0.0, 0.0], "bonds_in_the_cell_with_their_lengths_unstrained_and_here_ang": ["2 Ti–Ti: 2.81 to 2.95", "2 Al–Al: 2.81 to 2.95", "8 Ti–Al: 2.84 to 2.75"], "structure": {"cell_ang": [[2.088, -2.088, 0.0], [2.088, 2.088, 0.0], [0.0, 0.0, 3.575]], "atoms_ang": ["Ti 0.000 0.000 0.000", "Al 2.088 0.000 1.787"]}}, "run_times": ["r²SCAN relaxation of the crystal, in VASP (2 atoms): 382 s on 16 vCPUs (AMD EPYC).", "r²SCAN relaxations along the path, in VASP (2 atoms): 427 s on 16 vCPUs (AMD EPYC).", "r²SCAN single point at the peak, and a trial of moments, in VASP (2 atoms): 133 s on 16 vCPUs (AMD EPYC).", "r²SCAN phonons and stiffness of the unstrained crystal, in VASP (32 atoms): 2,165 s on 32 vCPUs (AMD EPYC).", "r²SCAN phonons and stiffness of the strained crystal, in VASP, 3 runs (32 atoms): 1,837 to 2,454 s each on 32 vCPUs (AMD EPYC, Intel Xeon).", "PBEsol relaxation of the crystal, in VASP (2 atoms): 45 s on 16 vCPUs (AMD EPYC).", "PBEsol relaxations along the path, in VASP (2 atoms): 218 s on 16 vCPUs (Intel Xeon).", "RPBE relaxation of the crystal, in VASP (2 atoms): 51 s on 16 vCPUs (AMD EPYC).", "RPBE relaxations along the path, in VASP (2 atoms): 247 s on 16 vCPUs (AMD EPYC)."]}